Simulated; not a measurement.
{"formula": "Na9GdGe4S12", "space_group": "C2", "property": "magnetic ordering temperature, exchange couplings and magnons", "method": {"name": "r²SCAN fit to collinear orders' energies, with a classical Monte Carlo", "program": "The DFT code and UppASD 6.0.2", "known_error": "Our tests had too few crystals with such spins to give its error."}, "notes": ["These values belong to the calculated collinear order, which may well not be the real one, and another order would have others.", "The couplings are from the energies of collinear orders, with the relaxed crystal held. 10 runs were made, in cells of up to 52 atoms. The k-meshes have 9 to 12 points.", "The remaining notes are on the crystal's structure and ground state.", "The gap in r²SCAN is typically 20 to 30% too narrow, by our tests.", "r²SCAN can choose the wrong magnetic order, or give one to a crystal that really has none."], "caution": "Some of these results are doubtful; see the notes after them.", "structure": {"cell": {"a": 13.527, "b": 11.732, "c": 7.614, "beta": 105.58}, "sites": [["Na", "2a", 0, 0, 0], ["Na", "2a", 0, 0.3577, 0], ["Na", "2b", 0, 0.8679, 0.5], ["Na", "4c", 0.2427, 0.1846, 0.2373], ["Na", "4c", 0.2426, 0.0203, 0.747], ["Na", "4c", 0.2437, 0.8331, 0.246], ["Gd", "2b", 0, 0.4992, 0.5], ["Ge", "4c", 0.0268, 0.1753, 0.3627], ["Ge", "4c", 0.0312, 0.6814, 0.8652], ["S", "4c", 0.1079, 0.6707, 0.3732], ["S", "4c", 0.1119, 0.1818, 0.8681], ["S", "4c", 0.1204, 0.3393, 0.3813], ["S", "4c", 0.1227, 0.5225, 0.8579], ["S", "4c", 0.1241, 0.8352, 0.8713], ["S", "4c", 0.1273, 0.0262, 0.3685]], "relaxed_in": "r²SCAN", "starting_structure": "a guess, made by putting other elements into another crystal's structure, and relaxing or resizing it with learned potentials"}, "values": {"curie_temperature_K": null}, "ground_state": {"method": "r²SCAN", "program": "dft", "energy_above_hull_meV_per_atom": 0, "magnetic_order": "ferromagnetic", "kind_of_order_is_decided_in_this_method": false}, "notes_on_the_results": {"notes": ["The fit is too poor for any of the figures below to be given as a value. Such a misfit comes from couplings of more than two spins, from orbitals that are filled differently in different orders, or from longer couplings than could be fitted.", "They are fitted to E = −Σ J e·e over pairs of unit vectors, so a positive J favours parallel spins. There are 2 couplings, out to 9.0 Å, which take in those of longer bonds. Of the couplings, 1 is too small to tell from none, and taken as none. The fit misses the energies by 0.01 meV per spin, where those energies span 0.03 meV per spin. The spins are Gd 7.0 μB, by the orders' net moments.", "No coupling reaches 0.01 meV, so its spins are as good as free, and there are no values.", "The remaining notes are on the crystal's structure and ground state.", "The magnetic order is undecided, since the lowest states are too close to rank with confidence. The spins lie 7.6 Å or more apart and hardly couple, so they would be paramagnetic at all but the lowest temperatures."]}, "run_times": {"this_property": ["r²SCAN single point, 10 runs (52 atoms, spin-polarised): from 30 s to 60 s (both of those: 12 k-points) on 16 vCPUs (Intel Xeon), summing to 7.8 min."]}}